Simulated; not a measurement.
{"formula": "SrCaAu4", "space_group": "P6/mmm", "property": "Bader charges", "method": {"name": "r²SCAN, with Bader's analysis of the density", "program": "our DFT code", "known_error": "In our tests on over 100 crystals, our DFT code's and VASP's mean charges of an element differed by 0.01 e in the median, and by about 0.3 e at most, in perchlorates, where our DFT code's match a calculation with all the electrons."}, "notes": ["A Bader charge is not an oxidation state: in a salt it's usually smaller, and in an alloy it also counts how the atoms share the space.", "Our own script averages the atoms' charges, and gives any maximum of the density on a bond between two like atoms of a non-metal or metalloid to those atoms.", "Electrons between the atoms, as in an electride, count as an atom's unless the density has a maximum there.", "The values leave out spin–orbit coupling."], "caution": "The crystal's structure or ground state is in some doubt; see the notes after the results.", "structure": {"cell": {"a": 4.724, "c": 7.453}, "sites": [["Sr", "1a", 0, 0, 0], ["Ca", "1b", 0, 0, 0.5], ["Au", "4h", "1/3", "2/3", 0.2738]], "relaxed_in": "r²SCAN", "starting_structure": "a guess, made by putting other elements into another crystal's structure, and relaxing or resizing it with learned potentials"}, "values": {"mean_charges_e": {"Sr": 1.48, "Ca": 1.46, "Au": -0.73}, "mean_basin_volumes_Å3": {"Sr": 19.3, "Ca": 13.5, "Au": 27.8}}, "ground_state": {"method": "r²SCAN", "program": "our DFT code", "energy_above_hull_meV_per_atom": 5, "magnetic_order": "none"}, "notes_on_the_results": {"notes": ["The remaining notes are on the crystal's structure and ground state.", "Learned potentials relaxed some other structures of this formula and put them higher, and DFT didn't calculate them, so one may still be lower."]}, "run_times": {"this_property": ["Our DFT code, r²SCAN single point with Bader charges (6 atoms, 847 k-points): 15 s on 4 vCPUs (AMD EPYC)."]}}